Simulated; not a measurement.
{"formula": "Cu11Ga", "space_group": "Cmmm", "property": "plasma frequency and Fermi velocity", "method": {"name": "r²SCAN", "program": "The DFT code and BoltzTraP2 26.3.1", "known_error": "In our tests on 28 metals, its plasma frequencies missed the measured ones by 13% in the median and were mostly too high, most of all in the magnets Fe and FeSn, at 1.7 and 2.6 times the measured."}, "notes": ["BoltzTraP2 interpolated the bands from 1687 irreducible k-points. The sums over the Fermi surface are at 300 K, without spin–orbit coupling. The plasma frequency is Drude's, unscreened. All electrons are taken to have one mean free path λ, which isn't calculated. Correlations that make electrons heavier are left out."], "values": {"plasma_frequency_eV": 7.79, "rms_fermi_velocity_1e5_m_per_s": 9.74, "resistivity_times_mean_free_path_1e-16_ohm_m2": 8.17, "lowest_plasma_frequency_eV": 7.67, "highest_plasma_frequency_eV": 8.02, "resistivity_times_mean_free_path_along_best_axis_1e-16_ohm_m2": 7.87, "resistivity_times_mean_free_path_along_worst_axis_1e-16_ohm_m2": 8.52}, "structure": {"cell": {"a": 3.615, "b": 10.785, "c": 7.19}, "sites": [["Cu", "2a", 0, 0, 0], ["Cu", "4i", 0, 0.3333, 0], ["Cu", "4j", 0, 0.3322, 0.5], ["Cu", "4l", 0, 0.5, 0.2459], ["Cu", "8n", 0, 0.1677, 0.2474], ["Ga", "2d", 0, 0, 0.5]], "relaxed_in": "r²SCAN", "starting_structure": "a guess, made by putting other elements into another crystal's structure, and relaxing or resizing it with learned potentials"}, "ground_state": {"method": "r²SCAN", "program": "dft", "energy_above_hull_meV_per_atom": 4, "magnetic_order": "none"}, "notes_on_the_results": {"notes": ["The plasma frequency is 8.02 eV along c, 7.68 along a and 7.67 along b, with a root mean square of 7.79. On their own k-mesh, these sums have 0.29 states per eV and atom at the Fermi level.", "The resistivity times λ is 7.87 × 10⁻¹⁶ Ω m² along c, 8.15 along a and 8.52 along b, with a harmonic mean of 8.17."]}, "run_times": {"this_property": ["r²SCAN single point with band energies, 9 runs (12 atoms, 324 k-points): from 11 s (bands at 102 k-points) to 30 s (bands at 605 k-points) on 16 vCPUs (AMD EPYC), summing to 3.3 min.", "BoltzTraP2, band interpolation and Boltzmann transport, 4 runs (12 atoms, 7 bands): from 12 s (605 irreducible k-points) to 24 s (1,687 irreducible k-points) on 4 vCPUs (AMD EPYC), summing to 63 s.", "Together these used 56 vCPU-minutes."]}}